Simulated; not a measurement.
{"formula": "AsP2O7", "space_group": "P1", "property": "infrared spectrum", "method": {"name": "r²SCAN, from the harmonic vibrations at Γ and the Born charges", "program": "dft", "known_error": "In our tests of r²SCAN on 200 measured infrared and Raman lines of 41 crystals, half of the frequencies were within 1.6% and nine in ten within 7%, soft ones worst, but no intensity was compared with a measurement."}, "notes": ["By symmetry, the optical modes are 57A, seen in both Raman and infrared spectra.", "Only a few kinds of bond are examined in naming a mode's motion, so it may also stretch others.", "The lines are at their harmonic, transverse frequencies. Stability away from Γ wasn't calculated. Intensities are areas, averaged over directions and for a mole of the formula as it's written. A relative one has the largest as 100. Only the main shares of the kinetic energy are given.", "The remaining notes are on the crystal's structure and ground state.", "The gap in r²SCAN is typically 20 to 30% too narrow, by our tests."], "values": {"infrared_active_lines": 57, "strongest_line_cm-1": 986, "its_intensity_km_per_mol": 1537, "total_intensity_km_per_mol": 9507, "highest_polar_longitudinal_frequency_cm-1": 1330, "lines": [{"frequency_cm-1": 61, "symmetry": "A", "relative_intensity": 0, "raman_active": true, "kinetic_energy": "O 67%, P 26%"}, {"frequency_cm-1": 91, "symmetry": "A", "relative_intensity": 2, "raman_active": true, "kinetic_energy": "O 71%, As 23%", "motion": "bends P₂O₇ groups"}, {"frequency_cm-1": 106, "symmetry": "A", "relative_intensity": 0, "raman_active": true, "kinetic_energy": "O 79%"}, {"frequency_cm-1": 119, "symmetry": "A", "relative_intensity": 1, "raman_active": true, "kinetic_energy": "O 71%, As 17%"}, {"frequency_cm-1": 147, "symmetry": "A", "relative_intensity": 2, "raman_active": true, "kinetic_energy": "O 47%, As 43%"}, {"frequency_cm-1": 157, "symmetry": "A", "relative_intensity": 3, "raman_active": true, "kinetic_energy": "O 71%, P 16%"}, {"frequency_cm-1": 170, "symmetry": "A", "relative_intensity": 4, "raman_active": true, "kinetic_energy": "O 71%, As 16%"}, {"frequency_cm-1": 178, "symmetry": "A", "relative_intensity": 0, "raman_active": true, "kinetic_energy": "O 65%, As 21%"}, {"frequency_cm-1": 203, "symmetry": "A", "relative_intensity": 1, "raman_active": true, "kinetic_energy": "O 73%, As 19%"}, {"frequency_cm-1": 210, "symmetry": "A", "relative_intensity": 3, "raman_active": true, "kinetic_energy": "O 79%"}, {"frequency_cm-1": 221, "symmetry": "A", "relative_intensity": 13, "raman_active": true, "kinetic_energy": "O 48%, As 36%, P 15%"}, {"frequency_cm-1": 237, "symmetry": "A", "relative_intensity": 5, "raman_active": true, "kinetic_energy": "O 70%, As 21%"}, {"frequency_cm-1": 249, "symmetry": "A", "relative_intensity": 10, "raman_active": true, "kinetic_energy": "O 53%, As 33%"}, {"frequency_cm-1": 253, "symmetry": "A", "relative_intensity": 0, "raman_active": true, "kinetic_energy": "O 79%", "motion": "bends P₂O₇ groups"}, {"frequency_cm-1": 258, "symmetry": "A", "relative_intensity": 1, "raman_active": true, "kinetic_energy": "O 79%"}, {"frequency_cm-1": 287, "symmetry": "A", "relative_intensity": 2, "raman_active": true, "kinetic_energy": "O 70%, As 16%", "motion": "bends P₂O₇ groups"}, {"frequency_cm-1": 293, "symmetry": "A", "relative_intensity": 5, "raman_active": true, "kinetic_energy": "O 61%, As 31%"}, {"frequency_cm-1": 299, "symmetry": "A", "relative_intensity": 12, "raman_active": true, "kinetic_energy": "O 81%", "motion": "bends P₂O₇ groups"}, {"frequency_cm-1": 316, "symmetry": "A", "relative_intensity": 20, "raman_active": true, "kinetic_energy": "O 62%, As 34%"}, {"frequency_cm-1": 342, "symmetry": "A", "relative_intensity": 2, "raman_active": true, "kinetic_energy": "O 85%", "motion": "bends P₂O₇ groups"}, {"frequency_cm-1": 352, "symmetry": "A", "relative_intensity": 7, "raman_active": true, "kinetic_energy": "O 87%", "motion": "bends P₂O₇ groups"}, {"frequency_cm-1": 359, "symmetry": "A", "relative_intensity": 9, "raman_active": true, "kinetic_energy": "O 81%", "motion": "bends P₂O₇ groups"}, {"frequency_cm-1": 379, "symmetry": "A", "relative_intensity": 0, "raman_active": true, "kinetic_energy": "O 86%", "motion": "bends P₂O₇ groups"}, {"frequency_cm-1": 389, "symmetry": "A", "relative_intensity": 0, "raman_active": true, "kinetic_energy": "O 91%", "motion": "bends P₂O₇ groups"}, {"frequency_cm-1": 412, "symmetry": "A", "relative_intensity": 2, "raman_active": true, "kinetic_energy": "O 83%", "motion": "bends P₂O₇ groups"}, {"frequency_cm-1": 414, "symmetry": "A", "relative_intensity": 8, "raman_active": true, "kinetic_energy": "O 69%, As 16%, P 15%", "motion": "bends P₂O₇ groups"}, {"frequency_cm-1": 420, "symmetry": "A", "relative_intensity": 5, "raman_active": true, "kinetic_energy": "O 80%, P 17%", "motion": "bends P₂O₇ groups"}, {"frequency_cm-1": 427, "symmetry": "A", "relative_intensity": 5, "raman_active": true, "kinetic_energy": "O 82%", "motion": "bends P₂O₇ groups"}, {"frequency_cm-1": 452, "symmetry": "A", "relative_intensity": 6, "raman_active": true, "kinetic_energy": "O 76%", "motion": "bends P₂O₇ groups"}, {"frequency_cm-1": 479, "symmetry": "A", "relative_intensity": 7, "raman_active": true, "kinetic_energy": "O 78%, P 17%", "motion": "bends P₂O₇ groups"}, {"frequency_cm-1": 490, "symmetry": "A", "relative_intensity": 1, "raman_active": true, "kinetic_energy": "O 78%, P 17%", "motion": "bends P₂O₇ groups"}, {"frequency_cm-1": 510, "symmetry": "A", "relative_intensity": 6, "raman_active": true, "kinetic_energy": "O 75%, P 23%", "motion": "bends P₂O₇ groups"}, {"frequency_cm-1": 522, "symmetry": "A", "relative_intensity": 7, "raman_active": true, "kinetic_energy": "O 64%, P 31%", "motion": "bends P₂O₇ groups"}, {"frequency_cm-1": 530, "symmetry": "A", "relative_intensity": 12, "raman_active": true, "kinetic_energy": "O 65%, P 31%", "motion": "bends P₂O₇ groups"}, {"frequency_cm-1": 536, "symmetry": "A", "relative_intensity": 2, "raman_active": true, "kinetic_energy": "O 63%, P 31%", "motion": "bends P₂O₇ groups"}, {"frequency_cm-1": 545, "symmetry": "A", "relative_intensity": 3, "raman_active": true, "kinetic_energy": "O 66%, P 31%", "motion": "bends P₂O₇ groups"}, {"frequency_cm-1": 590, "symmetry": "A", "relative_intensity": 0, "raman_active": true, "kinetic_energy": "O 79%, P 17%", "motion": "bends P₂O₇ groups"}, {"frequency_cm-1": 597, "symmetry": "A", "relative_intensity": 2, "raman_active": true, "kinetic_energy": "O 62%, P 33%", "motion": "bends P₂O₇ groups"}, {"frequency_cm-1": 606, "symmetry": "A", "relative_intensity": 3, "raman_active": true, "kinetic_energy": "O 84%", "motion": "bends P₂O₇ groups"}, {"frequency_cm-1": 632, "symmetry": "A", "relative_intensity": 12, "raman_active": true, "kinetic_energy": "O 65%, P 23%", "motion": "bends P₂O₇ groups"}, {"frequency_cm-1": 641, "symmetry": "A", "relative_intensity": 2, "raman_active": true, "kinetic_energy": "O 56%, P 39%", "motion": "bends P₂O₇ groups"}, {"frequency_cm-1": 751, "symmetry": "A", "relative_intensity": 13, "raman_active": true, "kinetic_energy": "P 50%, O 49%", "motion": "stretches P–O symmetrically"}, {"frequency_cm-1": 776, "symmetry": "A", "relative_intensity": 2, "raman_active": true, "kinetic_energy": "O 55%, P 43%", "motion": "stretches P–O"}, {"frequency_cm-1": 900, "symmetry": "A", "relative_intensity": 33, "raman_active": true, "kinetic_energy": "O 79%, P 20%", "motion": "stretches P–O"}, {"frequency_cm-1": 908, "symmetry": "A", "relative_intensity": 10, "raman_active": true, "kinetic_energy": "O 71%, P 29%", "motion": "stretches P–O antisymmetrically"}, {"frequency_cm-1": 936, "symmetry": "A", "relative_intensity": 22, "raman_active": true, "kinetic_energy": "O 77%, P 22%", "motion": "stretches P–O"}, {"frequency_cm-1": 986, "symmetry": "A", "relative_intensity": 100, "raman_active": true, "kinetic_energy": "O 67%, P 33%", "motion": "stretches P–O antisymmetrically"}, {"frequency_cm-1": 1001, "symmetry": "A", "relative_intensity": 57, "raman_active": true, "kinetic_energy": "O 65%, P 35%", "motion": "stretches P–O antisymmetrically"}, {"frequency_cm-1": 1016, "symmetry": "A", "relative_intensity": 20, "raman_active": true, "kinetic_energy": "O 92%", "motion": "stretches P–O"}, {"frequency_cm-1": 1023, "symmetry": "A", "relative_intensity": 9, "raman_active": true, "kinetic_energy": "O 82%, P 17%", "motion": "stretches P–O"}, {"frequency_cm-1": 1046, "symmetry": "A", "relative_intensity": 12, "raman_active": true, "kinetic_energy": "O 81%, P 19%", "motion": "stretches P–O"}, {"frequency_cm-1": 1053, "symmetry": "A", "relative_intensity": 30, "raman_active": true, "kinetic_energy": "O 72%, P 27%", "motion": "stretches P–O antisymmetrically"}, {"frequency_cm-1": 1086, "symmetry": "A", "relative_intensity": 23, "raman_active": true, "kinetic_energy": "O 76%, P 24%", "motion": "stretches P–O"}, {"frequency_cm-1": 1142, "symmetry": "A", "relative_intensity": 38, "raman_active": true, "kinetic_energy": "O 65%, P 34%", "motion": "stretches P–O antisymmetrically"}, {"frequency_cm-1": 1201, "symmetry": "A", "relative_intensity": 16, "raman_active": true, "kinetic_energy": "O 59%, P 40%", "motion": "stretches P–O antisymmetrically"}, {"frequency_cm-1": 1207, "symmetry": "A", "relative_intensity": 26, "raman_active": true, "kinetic_energy": "O 61%, P 39%", "motion": "stretches P–O antisymmetrically"}, {"frequency_cm-1": 1305, "symmetry": "A", "relative_intensity": 18, "raman_active": true, "kinetic_energy": "O 59%, P 41%", "motion": "stretches P–O antisymmetrically"}]}, "structure": {"cell": {"a": 4.667, "b": 6.899, "c": 8.145, "alpha": 88.26, "beta": 89.16, "gamma": 72.87}, "sites": [["As", "1a", 0, 0, 0], ["As", "1a", 0.4807, 0.5653, 0.5154], ["P", "1a", 0.0272, 0.3782, 0.7637], ["P", "1a", 0.4215, 0.1995, 0.1957], ["P", "1a", 0.6228, 0.7565, 0.8367], ["P", "1a", 0.8432, 0.8276, 0.3274], ["O", "1a", 0.07, 0.1634, 0.8404], ["O", "1a", 0.0776, 0.8184, 0.4505], ["O", "1a", 0.1449, 0.1231, 0.1585], ["O", "1a", 0.3116, 0.4317, 0.7615], ["O", "1a", 0.331, 0.4066, 0.2543], ["O", "1a", 0.3778, 0.8229, 0.9667], ["O", "1a", 0.5118, 0.7703, 0.6611], ["O", "1a", 0.6045, 0.0475, 0.3353], ["O", "1a", 0.6259, 0.1647, 0.039], ["O", "1a", 0.6716, 0.6709, 0.3477], ["O", "1a", 0.7931, 0.5304, 0.8862], ["O", "1a", 0.8488, 0.8806, 0.8382], ["O", "1a", 0.8751, 0.3953, 0.5975], ["O", "1a", 0.9499, 0.8081, 0.1441]], "relaxed_in": "r²SCAN", "starting_structure": "a guess, made by putting other elements into another crystal's structure, and relaxing or resizing it with learned potentials"}, "ground_state": {"method": "r²SCAN", "program": "dft", "energy_above_hull_meV_per_atom": 3, "magnetic_order": "none"}, "notes_on_the_results": {"notes": ["The Born charges, as means over directions and each element's atoms, are 4.71 for As, 3.87 for P and −1.78 for O. A line's dipole needn't follow from the mean Born charges, since their principal values run from 3.27 to 5.60 for As, from 2.68 to 4.95 for P and from −4.11 to −0.73 for O."]}, "run_times": {"this_property": ["r²SCAN DFPT Γ-point phonons, permittivity and Born charges with their ground state (20 atoms, 48 k-points, further k-points of its own for the field's response): 76 s on 16 vCPUs (AMD EPYC)."]}}